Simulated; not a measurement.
{"formula": "SnTa3(PO4)6", "space_group": "R3", "property": "infrared spectrum", "method": {"name": "PBEsol+U (U = 2.5 eV on Ta), from the harmonic vibrations at Γ and the Born charges", "program": "dft", "known_error": "In our tests of r²SCAN on 200 measured infrared and Raman lines of 41 crystals, half of the frequencies were within 1.6% and nine in ten within 7%, soft ones worst, but no intensity was compared with a measurement; none of those tests was on a magnet or was in PBEsol+U."}, "notes": ["By symmetry, the optical modes are 33A + 33E, seen in both Raman and infrared spectra.", "Only a few kinds of bond are examined in naming a mode's motion, so it may also stretch others.", "The lines are at their harmonic, transverse frequencies. Stability away from Γ wasn't calculated. Intensities are areas, averaged over directions and for a mole of the formula as it's written. A relative one has the largest as 100. Brackets give the direction of the field that is absorbed. Only the main shares of the kinetic energy are given.", "The values leave out spin–orbit coupling.", "The remaining notes are on the crystal's structure and ground state.", "The magnetic orders were compared without spin–orbit coupling, which is strong on Ta, and can change which is lowest.", "r²SCAN can choose the wrong magnetic order, or give one to a crystal that really has none."], "caution": "The crystal's structure or ground state is in some doubt; see the notes after the results.", "values": {"infrared_active_lines": 66, "strongest_line_cm-1": 939, "its_intensity_km_per_mol": 13432, "total_intensity_km_per_mol": 44587, "highest_polar_longitudinal_frequency_cm-1": 1221, "lines": [{"frequency_cm-1": 50, "symmetry": "E (⊥ c)", "relative_intensity": 0, "raman_active": true, "kinetic_energy": "O 86%", "motion": "turns PO₄ groups"}, {"frequency_cm-1": 80, "symmetry": "A (∥ c)", "relative_intensity": 0, "raman_active": true, "kinetic_energy": "O 91%", "motion": "turns PO₄ groups"}, {"frequency_cm-1": 82, "symmetry": "E (⊥ c)", "relative_intensity": 1, "raman_active": true, "kinetic_energy": "O 63%, Ta 31%"}, {"frequency_cm-1": 99, "symmetry": "A (∥ c)", "relative_intensity": 0, "raman_active": true, "kinetic_energy": "Ta 57%, O 29%"}, {"frequency_cm-1": 112, "symmetry": "E (⊥ c)", "relative_intensity": 0, "raman_active": true, "kinetic_energy": "O 77%", "motion": "turns PO₄ groups"}, {"frequency_cm-1": 124, "symmetry": "A (∥ c)", "relative_intensity": 0, "raman_active": true, "kinetic_energy": "Ta 47%, O 30%"}, {"frequency_cm-1": 126, "symmetry": "E (⊥ c)", "relative_intensity": 0, "raman_active": true, "kinetic_energy": "O 48%, Ta 21%, P 17%"}, {"frequency_cm-1": 137, "symmetry": "A (∥ c)", "relative_intensity": 0, "raman_active": true, "kinetic_energy": "O 71%"}, {"frequency_cm-1": 141, "symmetry": "E (⊥ c)", "relative_intensity": 0, "raman_active": true, "kinetic_energy": "O 49%, Ta 34%"}, {"frequency_cm-1": 145, "symmetry": "A (∥ c)", "relative_intensity": 0, "raman_active": true, "kinetic_energy": "O 66%, Ta 24%"}, {"frequency_cm-1": 151, "symmetry": "E (⊥ c)", "relative_intensity": 0, "raman_active": true, "kinetic_energy": "O 35%, Ta 26%, Sn 26%"}, {"frequency_cm-1": 160, "symmetry": "A (∥ c)", "relative_intensity": 0, "raman_active": true, "kinetic_energy": "O 66%, P 22%", "motion": "shifts PO₄ groups"}, {"frequency_cm-1": 168, "symmetry": "A (∥ c)", "relative_intensity": 0, "raman_active": true, "kinetic_energy": "O 97%", "motion": "turns PO₄ groups"}, {"frequency_cm-1": 175, "symmetry": "E (⊥ c)", "relative_intensity": 5, "raman_active": true, "kinetic_energy": "O 71%, Ta 17%"}, {"frequency_cm-1": 195, "symmetry": "E (⊥ c)", "relative_intensity": 0, "raman_active": true, "kinetic_energy": "O 75%"}, {"frequency_cm-1": 205, "symmetry": "A (∥ c)", "relative_intensity": 0, "raman_active": true, "kinetic_energy": "O 75%", "motion": "shifts PO₄ groups"}, {"frequency_cm-1": 210, "symmetry": "E (⊥ c)", "relative_intensity": 5, "raman_active": true, "kinetic_energy": "O 82%", "motion": "turns PO₄ groups"}, {"frequency_cm-1": 220, "symmetry": "A (∥ c)", "relative_intensity": 0, "raman_active": true, "kinetic_energy": "O 75%, Ta 16%"}, {"frequency_cm-1": 226, "symmetry": "A (∥ c)", "relative_intensity": 3, "raman_active": true, "kinetic_energy": "O 59%, Ta 34%"}, {"frequency_cm-1": 230, "symmetry": "A (∥ c)", "relative_intensity": 3, "raman_active": true, "kinetic_energy": "O 68%, Sn 19%"}, {"frequency_cm-1": 244, "symmetry": "E (⊥ c)", "relative_intensity": 3, "raman_active": true, "kinetic_energy": "O 72%, Ta 21%"}, {"frequency_cm-1": 256, "symmetry": "E (⊥ c)", "relative_intensity": 5, "raman_active": true, "kinetic_energy": "O 79%", "motion": "turns PO₄ groups"}, {"frequency_cm-1": 264, "symmetry": "E (⊥ c)", "relative_intensity": 0, "raman_active": true, "kinetic_energy": "O 74%"}, {"frequency_cm-1": 288, "symmetry": "A (∥ c)", "relative_intensity": 0, "raman_active": true, "kinetic_energy": "O 85%"}, {"frequency_cm-1": 294, "symmetry": "A (∥ c)", "relative_intensity": 2, "raman_active": true, "kinetic_energy": "O 79%"}, {"frequency_cm-1": 303, "symmetry": "E (⊥ c)", "relative_intensity": 0, "raman_active": true, "kinetic_energy": "O 89%"}, {"frequency_cm-1": 308, "symmetry": "E (⊥ c)", "relative_intensity": 19, "raman_active": true, "kinetic_energy": "O 84%"}, {"frequency_cm-1": 331, "symmetry": "A (∥ c)", "relative_intensity": 10, "raman_active": true, "kinetic_energy": "O 86%"}, {"frequency_cm-1": 344, "symmetry": "E (⊥ c)", "relative_intensity": 1, "raman_active": true, "kinetic_energy": "O 86%"}, {"frequency_cm-1": 357, "symmetry": "A (∥ c)", "relative_intensity": 0, "raman_active": true, "kinetic_energy": "O 86%", "motion": "shifts PO₄ groups"}, {"frequency_cm-1": 362, "symmetry": "E (⊥ c)", "relative_intensity": 5, "raman_active": true, "kinetic_energy": "O 91%"}, {"frequency_cm-1": 388, "symmetry": "E (⊥ c)", "relative_intensity": 0, "raman_active": true, "kinetic_energy": "O 94%", "motion": "bends PO₄ groups"}, {"frequency_cm-1": 397, "symmetry": "A (∥ c)", "relative_intensity": 0, "raman_active": true, "kinetic_energy": "O 96%", "motion": "bends PO₄ groups"}, {"frequency_cm-1": 400, "symmetry": "E (⊥ c)", "relative_intensity": 0, "raman_active": true, "kinetic_energy": "O 96%", "motion": "bends PO₄ groups"}, {"frequency_cm-1": 412, "symmetry": "A (∥ c)", "relative_intensity": 0, "raman_active": true, "kinetic_energy": "O 92%", "motion": "bends PO₄ groups"}, {"frequency_cm-1": 419, "symmetry": "E (⊥ c)", "relative_intensity": 0, "raman_active": true, "kinetic_energy": "O 97%", "motion": "bends PO₄ groups"}, {"frequency_cm-1": 421, "symmetry": "A (∥ c)", "relative_intensity": 0, "raman_active": true, "kinetic_energy": "O 96%", "motion": "bends PO₄ groups"}, {"frequency_cm-1": 426, "symmetry": "A (∥ c)", "relative_intensity": 0, "raman_active": true, "kinetic_energy": "O 95%", "motion": "bends PO₄ groups"}, {"frequency_cm-1": 526, "symmetry": "E (⊥ c)", "relative_intensity": 0, "raman_active": true, "kinetic_energy": "O 51%, P 48%", "motion": "bends PO₄ groups"}, {"frequency_cm-1": 534, "symmetry": "A (∥ c)", "relative_intensity": 0, "raman_active": true, "kinetic_energy": "O 48%, P 46%", "motion": "bends PO₄ groups"}, {"frequency_cm-1": 538, "symmetry": "E (⊥ c)", "relative_intensity": 0, "raman_active": true, "kinetic_energy": "O 54%, P 45%", "motion": "bends PO₄ groups"}, {"frequency_cm-1": 547, "symmetry": "A (∥ c)", "relative_intensity": 0, "raman_active": true, "kinetic_energy": "O 54%, P 44%", "motion": "bends PO₄ groups"}, {"frequency_cm-1": 552, "symmetry": "E (⊥ c)", "relative_intensity": 0, "raman_active": true, "kinetic_energy": "O 56%, P 40%", "motion": "bends PO₄ groups"}, {"frequency_cm-1": 557, "symmetry": "A (∥ c)", "relative_intensity": 0, "raman_active": true, "kinetic_energy": "O 54%, P 45%", "motion": "bends PO₄ groups"}, {"frequency_cm-1": 562, "symmetry": "E (⊥ c)", "relative_intensity": 0, "raman_active": true, "kinetic_energy": "O 57%, P 36%", "motion": "bends PO₄ groups"}, {"frequency_cm-1": 565, "symmetry": "A (∥ c)", "relative_intensity": 0, "raman_active": true, "kinetic_energy": "O 59%, P 36%", "motion": "bends PO₄ groups"}, {"frequency_cm-1": 606, "symmetry": "E (⊥ c)", "relative_intensity": 0, "raman_active": true, "kinetic_energy": "O 59%, P 39%", "motion": "bends PO₄ groups"}, {"frequency_cm-1": 611, "symmetry": "A (∥ c)", "relative_intensity": 4, "raman_active": true, "kinetic_energy": "O 54%, P 46%", "motion": "bends PO₄ groups"}, {"frequency_cm-1": 631, "symmetry": "E (⊥ c)", "relative_intensity": 0, "raman_active": true, "kinetic_energy": "O 62%, P 34%", "motion": "bends PO₄ groups"}, {"frequency_cm-1": 636, "symmetry": "A (∥ c)", "relative_intensity": 0, "raman_active": true, "kinetic_energy": "O 63%, P 32%", "motion": "bends PO₄ groups"}, {"frequency_cm-1": 939, "symmetry": "E (⊥ c)", "relative_intensity": 100, "raman_active": true, "kinetic_energy": "O 66%, P 34%", "motion": "stretches P–O antisymmetrically"}, {"frequency_cm-1": 944, "symmetry": "E (⊥ c)", "relative_intensity": 8, "raman_active": true, "kinetic_energy": "O 64%, P 36%", "motion": "stretches P–O antisymmetrically"}, {"frequency_cm-1": 948, "symmetry": "A (∥ c)", "relative_intensity": 0, "raman_active": true, "kinetic_energy": "O 65%, P 34%", "motion": "stretches P–O antisymmetrically"}, {"frequency_cm-1": 960, "symmetry": "E (⊥ c)", "relative_intensity": 5, "raman_active": true, "kinetic_energy": "O 69%, P 31%", "motion": "stretches P–O antisymmetrically"}, {"frequency_cm-1": 998, "symmetry": "E (⊥ c)", "relative_intensity": 6, "raman_active": true, "kinetic_energy": "O 65%, P 35%", "motion": "stretches P–O antisymmetrically"}, {"frequency_cm-1": 998, "symmetry": "A (∥ c)", "relative_intensity": 72, "raman_active": true, "kinetic_energy": "O 65%, P 35%", "motion": "stretches P–O antisymmetrically"}, {"frequency_cm-1": 1049, "symmetry": "E (⊥ c)", "relative_intensity": 2, "raman_active": true, "kinetic_energy": "O 70%, P 30%", "motion": "stretches P–O antisymmetrically"}, {"frequency_cm-1": 1057, "symmetry": "E (⊥ c)", "relative_intensity": 15, "raman_active": true, "kinetic_energy": "O 91%", "motion": "stretches P–O"}, {"frequency_cm-1": 1059, "symmetry": "A (∥ c)", "relative_intensity": 0, "raman_active": true, "kinetic_energy": "O 95%", "motion": "stretches P–O"}, {"frequency_cm-1": 1063, "symmetry": "E (⊥ c)", "relative_intensity": 3, "raman_active": true, "kinetic_energy": "O 92%", "motion": "stretches P–O"}, {"frequency_cm-1": 1073, "symmetry": "A (∥ c)", "relative_intensity": 1, "raman_active": true, "kinetic_energy": "O 75%, P 25%", "motion": "stretches P–O"}, {"frequency_cm-1": 1079, "symmetry": "E (⊥ c)", "relative_intensity": 43, "raman_active": true, "kinetic_energy": "O 67%, P 33%", "motion": "stretches P–O antisymmetrically"}, {"frequency_cm-1": 1099, "symmetry": "A (∥ c)", "relative_intensity": 0, "raman_active": true, "kinetic_energy": "O 86%", "motion": "stretches P–O"}, {"frequency_cm-1": 1180, "symmetry": "A (∥ c)", "relative_intensity": 0, "raman_active": true, "kinetic_energy": "O 71%, P 29%", "motion": "stretches P–O antisymmetrically"}, {"frequency_cm-1": 1198, "symmetry": "A (∥ c)", "relative_intensity": 0, "raman_active": true, "kinetic_energy": "O 71%, P 29%", "motion": "stretches P–O antisymmetrically"}, {"frequency_cm-1": 1218, "symmetry": "A (∥ c)", "relative_intensity": 0, "raman_active": true, "kinetic_energy": "O 66%, P 34%", "motion": "stretches P–O antisymmetrically"}]}, "structure": {"cell": {"a": 8.702, "c": 22.167}, "sites": [["Sn", "3a", 0, 0, -0.0007], ["Ta", "3a", 0, 0, 0.2152], ["Ta", "3a", 0, 0, 0.4995], ["Ta", "3a", 0, 0, 0.7137], ["P", "9b", 0.0016, 0.2872, 0.6076], ["P", "9b", 0.005, 0.7203, 0.1052], ["O", "9b", 0.0098, 0.1889, 0.5512], ["O", "9b", 0.0098, 0.1899, 0.2649], ["O", "9b", 0.0474, 0.8342, 0.7628], ["O", "9b", 0.0597, 0.8439, 0.0511], ["O", "9b", 0.1547, 0.6788, 0.1163], ["O", "9b", 0.1586, 0.6807, 0.8287], ["O", "9b", 0.1629, 0.4559, 0.3299], ["O", "9b", 0.1767, 0.4593, 0.6121]], "relaxed_in": "r²SCAN", "starting_structure": "a guess, made by putting other elements into another crystal's structure, and relaxing or resizing it with learned potentials"}, "ground_state": {"method": "r²SCAN", "program": "dft", "energy_above_hull_meV_per_atom": 3, "magnetic_order": "ferromagnetic", "kind_of_order_is_decided_in_this_method": false}, "notes_on_the_results": {"notes": ["In r²SCAN the gap is under 0.3 eV, so the crystal was relaxed again in PBEsol+U, with a U of 2.5 eV on Ta. These results are for that crystal, and the structure that is given is the one from which it began. The new cell is 0.8% larger, and its gap on the k-mesh is 0.78 eV.", "The Born charges, as means over directions and each element's atoms, are 4.63 for Sn, 6.46 for Ta, 4.45 for P and −2.11 for O. A line's dipole needn't follow from the mean Born charges, since their principal values run from 3.29 to 5.45 for P and from −5.15 to −0.78 for O.", "The remaining notes are on the crystal's structure and ground state.", "The magnetic order is undecided, since the lowest states are too close to rank with confidence.", "Without a U, the gap in r²SCAN of a compound with moments on an open d shell can be several times too narrow."]}, "run_times": {"this_property": ["PBEsol+U single point, 2 runs (34 atoms, 25 k-points, spin-polarised): 39 to 51 s each on 4 vCPUs (Intel Xeon).", "PBEsol+U single point, 2 runs (34 atoms, spin-polarised): 26 s (98 k-points) and 46 s (128 k-points) on 16 vCPUs (Intel Xeon).", "PBEsol+U search for the lowest filling of the orbitals (34 atoms, 9 k-points, spin-polarised, light settings): 4.5 min on 4 vCPUs (Intel Xeon).", "PBEsol+U relaxation (34 atoms, 50 k-points, spin-polarised, 10 steps): 60 s on 16 vCPUs (Intel Xeon).", "PBEsol+U single point with band energies, 2 runs (34 atoms, 98 k-points, spin-polarised): 51 s (bands at 15 k-points) and 98 s (bands at 43 k-points) on 16 vCPUs (Intel Xeon).", "PBEsol+U DFPT Γ-point phonons, permittivity and Born charges with their ground state (34 atoms, 98 k-points, further k-points of its own for the field's response, spin-polarised): 47 min on 16 vCPUs (Intel Xeon).", "Together these used 14 vCPU-hours."]}}